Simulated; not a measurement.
{"material": "R3m MoS₂(0001) on R-3m NaScO₂(0001)", "family": "junctions of semiconductors and insulators", "design": {"substrate": "NaScO2", "film": "MoS2 R3m", "fit": 1}, "method": "One abrupt interface between two stoichiometric slabs in vacuum, at 0 K, with the film strained to the substrate. Indices are on the axes of each space group's standard setting. Each crystal was relaxed beforehand in r²SCAN+rVV10 in VASP. The learned potential PET-MAD ranked its faces and endings, and with D3 chose the arrangement, and but for magnetic metals and some other magnets set the film's thinning and inner displacements and each slab's far face, which DFT holds as they are. r²SCAN+rVV10 in our DFT code (PAW, 480 eV, dipole correction) relaxed up to 6 Å on each side of the interface, and the same atoms of each slab alone, for up to three pairs of endings. The values are those of the pair with the highest work of separation less the cost of its two cuts, which is the potential's less what the bare slabs gain in DFT. Band edges are those of the unstrained bulk crystals in HSE06, plus any spin–orbit shift from r²SCAN in VASP, lined up by the atoms' potentials in each slab's middle, and followed to the interface along any field there.", "check_against_measurements": {"summary": "The valence offsets were compared with published measurements on 103 pairs, whatever face was measured, and the conduction offsets on 40, many of them derived from measured gaps. They were 0.91 and 0.93 eV off (root mean square). Half of the valence offsets were within 0.38 eV, but 19 missed by over 1 eV, and the worst by 3.9 eV. Sorted afterwards, those with a face that is said to be made neutral by a partly filled plane, or with a warning of a field, did no better than predicting no change, and those with a gap of over 6 eV were about 1.2 eV off. The work and the dipole are unchecked. About a fifth of the library was added after this comparison: most of its magnets, ordered alloys and semimetals, every crystal of over 24 atoms, and those with Pr, Nd or a noble gas.", "properties": {"valence offset": {"bar": "missed, with a mean error in a change of 0.92 eV, against a bar of 0.35 and 1.76 for predicting no change", "least_change_taken_as_resolved": "0.95 eV"}, "conduction offset": {"bar": "missed, with a mean error in a change of 0.70 eV, against a bar of 0.35 and 1.42 for predicting no change", "least_change_taken_as_resolved": "0.95 eV"}}}, "known_limit": "Our DFT code often warns that a k-mesh, which is shifted off Γ, lacks the crystal's symmetry. For 107 bulk crystals with that warning, the HSE06 gaps were within 0.1 eV of VASP's. Its effect on the slabs is untested.", "warnings": ["Nothing tests how far the two crystals would react in time, or whether this interface could be grown. Other faces, endings or oxygen contents can give very different values."], "caution": "Some of these results are doubtful; see the notes after them.", "substrate": {"formula": "NaScO2", "space_group": "R-3m", "lattice_lengths_A": [3.155, 3.155, 16.061], "face": "(0001)", "cells_in_the_ending": 2, "outer_planes_before_relaxing": "Na, O₂ at 1.6 Å, Sc₂ at 2.7 Å", "on_the_relaxed_bare_face": "each element's outermost atom lies at a depth of 0.0 Å for Na, 1.3 Å for O and 2.3 Å for Sc", "hse06_gap_eV": 5.79, "r2scan_rvv10_gap_without_spin_orbit_coupling_eV": 4.54, "spin_orbit_coupling_included": false, "bare_ionisation_energy_eV": 2.89, "bare_electron_affinity_eV": -2.9}, "film": {"formula": "MoS2", "space_group": "R3m", "lattice_lengths_A": [3.178, 3.178, 18.608], "face": "(0001)", "cells_in_the_ending": 1, "outer_planes_before_relaxing": "S, Mo at 1.6 Å", "on_the_relaxed_bare_face": "each element's outermost atom lies at a depth of 0.0 Å for S and 1.6 Å for Mo", "note": "The lattice lengths are the unstrained crystal's, and the bare levels the strained film's.", "hse06_gap_eV": 1.41, "r2scan_rvv10_gap_without_spin_orbit_coupling_eV": 1.02, "spin_orbit_coupling_included": true, "bare_ionisation_energy_eV": 5.7, "bare_electron_affinity_eV": 4.29}, "fit": "2 cells of MoS₂(0001) on 2 of NaScO₂(0001), with [1-210] along [11-20], in 17.2 Å² and 56 atoms; the film is strained by −0.7% and −0.7% in the plane and +0.8% along its normal", "values": {"valence_offset_eV": -0.34, "conduction_offset_eV": -4.72, "work_of_separation_J_per_m2": 0.41, "shortest_distance_across_A": 3.04, "interface_dipole_eV": 2.47, "alignment": "staggered (type II), with the lower conduction edge in MoS₂ and the higher valence edge in NaScO₂"}, "standard_errors": {}, "definitions": {"valence_offset_eV": "The film's valence edge less the substrate's.", "conduction_offset_eV": "The film's conduction edge less the substrate's.", "work_of_separation_J_per_m2": "The energy to part the interface into two relaxed slabs, with the film still strained.", "shortest_distance_across_A": "The shortest distance between an atom of the substrate and one of the film.", "interface_dipole_eV": "How far joining raises the film's levels against the substrate's, from where a common vacuum level puts them."}, "search": ["the learned potential PET-MAD, with D3's dispersion, relaxed 32 placings, and has a work of separation of 0.91 J/m² for this one", "NaScO₂(0001) is made neutral by a partly filled outer plane, and ends, before relaxing and in 2 cells of its face, in Na, O₂ at 1.6 Å, Sc₂ at 2.7 Å", "MoS₂ ends, before relaxing and in one cell of its face, in S, Mo at 1.6 Å"], "other_endings": [], "bonding": "shortest distance across 3.04 Å (S–Na, the film's atom first); contacts within 1.17 times their covalent radii and 0.7 Å of both atoms' shortest: S–Na 17.4 per nm² at 3.04–3.05 Å", "structure": {"cell_A": [[-1.578, 2.732, 0.0], [-4.732, -2.732, 0.0], [0.0, 0.0, 60.48]], "symbols": "Na O O Sc Sc O O Na Na O O Sc Sc O O Na Na O O Sc Sc O O Na Na O O Sc Sc O O Na S Mo S S Mo S S Mo S S Mo S S Mo S S Mo S S Mo S S Mo S", "substrate_atoms": 32, "positions_from_the_learned_potential_A": [[-4.79, 0.88, 7.72], [-6.28, 0.02, 9.11], [-3.2, -0.02, 9.02], [-1.55, -0.9, 10.08], [-4.75, -0.92, 10.2], [-4.71, 0.92, 11.27], [-1.6, 0.9, 11.24], [-3.15, 0.0, 12.79], [-1.59, 2.73, 12.81], [-4.73, -0.91, 14.38], [-3.16, 1.82, 14.38], [-1.58, 0.91, 15.49], [-4.73, 0.91, 15.49], [-3.16, -0.0, 16.6], [-1.58, 2.73, 16.6], [-3.16, 1.82, 18.16], [-4.73, -0.91, 18.16], [-4.73, 0.91, 19.73], [-1.58, 0.91, 19.73], [-6.31, -0.0, 20.84], [-3.16, -0.0, 20.84], [-3.16, 1.82, 21.95], [-4.73, -0.91, 21.95], [-1.56, 0.92, 23.58], [-4.74, 0.91, 23.6], [-3.17, -0.0, 25.07], [-4.71, -2.72, 25.1], [-4.75, -0.92, 26.29], [-1.56, -0.9, 26.17], [-1.61, 0.89, 27.22], [-3.11, -1.79, 27.31], [-3.08, 0.04, 28.71], [-4.67, -0.85, 52.76], [-1.51, 0.97, 51.2], [-4.67, -0.85, 49.65], [-3.09, -1.77, 46.61], [-4.66, -2.68, 45.05], [-3.09, -1.77, 43.49], [-4.66, -2.68, 40.36], [-4.66, -0.86, 38.8], [-4.66, -2.68, 37.24], [-4.67, -0.87, 34.22], [-1.51, 0.95, 32.65], [-4.67, -0.88, 31.1], [-1.51, -0.85, 52.76], [-3.09, -1.76, 51.2], [-1.51, -0.85, 49.65], [-1.51, 0.96, 46.61], [-3.09, 0.05, 45.05], [-1.51, 0.96, 43.49], [-3.09, 0.05, 40.36], [-1.51, -0.86, 38.8], [-3.09, 0.05, 37.24], [-1.51, -0.87, 34.22], [-3.1, -1.79, 32.66], [-3.09, 1.86, 31.1]], "relaxed_positions_A": [[-4.79, 0.88, 7.72], [-6.28, 0.02, 9.11], [-3.2, -0.02, 9.02], [-1.55, -0.9, 10.08], [-4.75, -0.92, 10.2], [-4.71, 0.92, 11.27], [-1.6, 0.9, 11.24], [-3.15, 0.0, 12.79], [-1.59, 2.73, 12.81], [-4.73, -0.91, 14.38], [-3.16, 1.82, 14.38], [-1.58, 0.91, 15.49], [-4.73, 0.91, 15.49], [-3.16, 0.0, 16.6], [-1.58, 2.73, 16.6], [-3.16, 1.82, 18.16], [-4.73, -0.91, 18.16], [-4.73, 0.91, 19.73], [-1.58, 0.91, 19.73], [-6.31, 0.0, 20.84], [-3.16, 0.0, 20.84], [-3.16, 1.82, 21.95], [-4.73, -0.91, 21.95], [-1.56, 0.92, 23.52], [-4.74, 0.91, 23.54], [-3.17, -0.01, 25.08], [-4.71, -2.72, 25.12], [-4.75, -0.92, 26.29], [-1.56, -0.9, 26.15], [-1.61, 0.89, 27.24], [-3.11, -1.79, 27.34], [-3.09, 0.04, 28.66], [-4.68, -0.87, 52.83], [-1.52, 0.95, 51.27], [-4.68, -0.87, 49.71], [-3.1, -1.79, 46.68], [-4.68, -2.7, 45.12], [-3.1, -1.78, 43.55], [-4.68, -2.7, 40.43], [-4.68, -0.87, 38.87], [-4.68, -2.7, 37.31], [-4.68, -0.88, 34.22], [-1.52, 0.94, 32.66], [-4.68, -0.88, 31.09], [-1.52, -0.87, 52.83], [-3.1, -1.78, 51.27], [-1.52, -0.87, 49.71], [-1.52, 0.95, 46.68], [-3.1, 0.04, 45.12], [-1.52, 0.95, 43.55], [-3.1, 0.04, 40.43], [-1.52, -0.87, 38.87], [-3.1, 0.04, 37.31], [-1.52, -0.88, 34.22], [-3.11, -1.79, 32.66], [-3.1, 1.85, 31.1]], "largest_force_eV_per_A": 0.014}, "notes_on_the_results": {"warnings": ["Alone, the slab of NaScO₂ has states deep in its gap, as a face that isn't fully reconstructed does. Its bare levels, the dipole and the work may therefore be far from a real surface's, and so may the line-up where the crystals hardly bond."]}, "run_times": ["structure search with the learned potential PET-MAD and D3 (56 atoms): 106 s on 16 vCPUs (AMD EPYC).", "r²SCAN+rVV10 potentials and edges of a bulk crystal in our DFT code, 2 runs (3 to 4 atoms): 4 to 9 s each on 16 vCPUs (AMD EPYC).", "HSE06 band edges of a bulk crystal in our DFT code, 2 runs (3 to 4 atoms): 6 to 17 s each on 16 vCPUs (AMD EPYC).", "r²SCAN+rVV10 relaxation of a slab in our DFT code, 3 runs (24 to 56 atoms): 31 to 320 s each on 16 vCPUs (AMD EPYC, Intel Xeon).", "r²SCAN+rVV10 single point of a slab in our DFT code, 3 runs (24 to 56 atoms): 14 to 110 s each on 16 vCPUs (AMD EPYC, Intel Xeon)."]}